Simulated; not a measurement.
{"series": "Paramagnetic pairs with an interstitial F in 4H-SiC, at the charge -2", "what_changes": "its partner (a small v is a vacancy)", "about": "These values are gathered from the members' own records, and the series may have further members that aren't given here. A pair of members is compared in the methods that have both. The methods disagree on it if two put it in opposite orders, each by more than any stated margin, and it's otherwise too close to tell if one is within that margin. Signs are counted likewise. A percentage is null where the mean size is within the margin. Agreement between methods doesn't show that they're right.", "quantities": [{"quantity": "the principal hyperfine coupling of ¹³C, for the shell and along the axis where it's largest in HSE06, in MHz", "methods_and_checks": ["These are calculated by DFT in VASP, in HSE06, a dielectric-dependent PBE0, r²SCAN and PBEsol, all at HSE06's static structure, with no spin–orbit coupling. Even in the hybrids, a small isotropic part can be off by tens of per cent or more for that reason, as each record's tests on radicals show. Each cell has one k-point. For the same spin density a coupling goes as 1/S. Against measured couplings, HSE06's median error in size was 7% for nuclei other than transition-metal guests' own, which passed our check, and 39% for those, which missed it: d³ and d⁵ ions were too small, and the d⁷ and d⁸ ions of Co, Ni and Cu too large."], "members": [{"member": "C_i, S = 1/2", "HSE06": 84.8, "DD-PBE0": 78.8, "r²SCAN": 100.0, "PBEsol": 68.4}, {"member": "V_Si, S = 1", "note": "on the hexagonal site of Si", "HSE06": -12.7, "DD-PBE0": -12.3, "r²SCAN": -10.9, "PBEsol": -11.5}, {"member": "v_Si, S = 1/2", "note": "on the quasi-cubic site of Si", "HSE06": 217.0, "DD-PBE0": 198.0, "r²SCAN": 258.0, "PBEsol": 155.0}], "agreement": {"margin": 1.0, "all methods": {"on_each_member's_sign": {"agree": 3, "disagree": 0}, "on_each_pair's_order": {"agree": 3, "disagree": 0}}, "DD-PBE0 against HSE06": {"on_each_member's_sign": {"agree": 3, "disagree": 0}, "on_each_pair's_order": {"agree": 3, "disagree": 0}, "mean_difference": -8.2, "mean_absolute_difference_as_percent_of_the_mean_size": 8.1, "mean_absolute_difference_in_changes_between_members_as_percent_of_their_mean_size": 8.4}, "r²SCAN against HSE06": {"on_each_member's_sign": {"agree": 3, "disagree": 0}, "on_each_pair's_order": {"agree": 3, "disagree": 0}, "mean_difference": 19.3, "mean_absolute_difference_as_percent_of_the_mean_size": 18.4, "mean_absolute_difference_in_changes_between_members_as_percent_of_their_mean_size": 17.1}, "PBEsol against HSE06": {"on_each_member's_sign": {"agree": 3, "disagree": 0}, "on_each_pair's_order": {"agree": 3, "disagree": 0}, "mean_difference": -25.7, "mean_absolute_difference_as_percent_of_the_mean_size": 25.3, "mean_absolute_difference_in_changes_between_members_as_percent_of_their_mean_size": 27.5}}}, {"quantity": "the principal hyperfine coupling of ²⁹Si, for the shell and along the axis where it's largest in HSE06, in MHz", "methods_and_checks": ["These are calculated by DFT in VASP, in HSE06, a dielectric-dependent PBE0, r²SCAN and PBEsol, all at HSE06's static structure, with no spin–orbit coupling. Even in the hybrids, a small isotropic part can be off by tens of per cent or more for that reason, as each record's tests on radicals show. Each cell has one k-point. For the same spin density a coupling goes as 1/S. Against measured couplings, HSE06's median error in size was 7% for nuclei other than transition-metal guests' own, which passed our check, and 39% for those, which missed it: d³ and d⁵ ions were too small, and the d⁷ and d⁸ ions of Co, Ni and Cu too large."], "members": [{"member": "C_i, S = 1/2", "HSE06": 58.7, "DD-PBE0": 49.0, "r²SCAN": 55.9, "PBEsol": 25.8}, {"member": "V_Si, S = 1", "note": "on the hexagonal site of Si", "HSE06": -18.1, "DD-PBE0": -20.3, "r²SCAN": -22.2, "PBEsol": -24.6}, {"member": "v_Si, S = 1/2", "note": "on the quasi-cubic site of Si", "HSE06": 35.4, "DD-PBE0": 30.9, "r²SCAN": 33.6, "PBEsol": 22.1}], "agreement": {"margin": 1.0, "all methods": {"on_each_member's_sign": {"agree": 3, "disagree": 0}, "on_each_pair's_order": {"agree": 3, "disagree": 0}}, "DD-PBE0 against HSE06": {"on_each_member's_sign": {"agree": 3, "disagree": 0}, "on_each_pair's_order": {"agree": 3, "disagree": 0}, "mean_difference": -5.47, "mean_absolute_difference_as_percent_of_the_mean_size": 14.6, "mean_absolute_difference_in_changes_between_members_as_percent_of_their_mean_size": 9.8}, "r²SCAN against HSE06": {"on_each_member's_sign": {"agree": 3, "disagree": 0}, "on_each_pair's_order": {"agree": 3, "disagree": 0}, "mean_difference": -2.9, "mean_absolute_difference_as_percent_of_the_mean_size": 7.8, "mean_absolute_difference_in_changes_between_members_as_percent_of_their_mean_size": 3.0}, "PBEsol against HSE06": {"on_each_member's_sign": {"agree": 3, "disagree": 0}, "on_each_pair's_order": {"agree": 3, "disagree": 0}, "mean_difference": -17.6, "mean_absolute_difference_as_percent_of_the_mean_size": 47.0, "mean_absolute_difference_in_changes_between_members_as_percent_of_their_mean_size": 34.4}}}]}